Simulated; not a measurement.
{"series": "Ordered monolayers: R = dodecyl; bare anatase TiO₂(101); 3.45 molecules per nm²", "what_changes": "the head", "about": "These values are gathered from the members' own records, and the series may have further members that aren't given here. A pair of members is compared in the methods that have both. The methods disagree on it if two put it in opposite orders, each by more than any stated margin, and it's otherwise too close to tell if one is within that margin. Signs are counted likewise. A percentage is null where the mean size is within the margin. Agreement between methods doesn't show that they're right.", "quantities": [{"quantity": "the energy of the equation, per molecule, in eV", "members": [{"member": "R–COOH → RCOO* + H*", "rev-vdW-DF2": -2.17, "r²SCAN+rVV10": -2.34, "optB88-vdW": -2.69, "BEEF-vdW": -1.66}, {"member": "R–NH₂ → RNH₂*", "rev-vdW-DF2": -2.09, "r²SCAN+rVV10": -2.18, "optB88-vdW": -2.57, "BEEF-vdW": -1.73}, {"member": "R–OH → RO* + H*", "note": "Protons moved as it relaxed. In each cell the molecules have given none to the face, where by the equation they give 2. The values are of the relaxed structure.", "rev-vdW-DF2": -1.87, "r²SCAN+rVV10": -1.98, "optB88-vdW": -2.35, "BEEF-vdW": -1.55}, {"member": "R–PO(OH)₂ → RPO₃H* + H*", "rev-vdW-DF2": -3.04, "r²SCAN+rVV10": -3.28, "optB88-vdW": -3.6, "BEEF-vdW": -2.39}, {"member": "R–SH → RS* + H*", "note": "Protons moved as it relaxed. In each cell the molecules have given none to the face, where by the equation they give 2. The values are of the relaxed structure.", "rev-vdW-DF2": -1.67, "r²SCAN+rVV10": -1.75, "optB88-vdW": -2.16, "BEEF-vdW": -1.26}, {"member": "R–SO₃H → RSO₃* + H*", "rev-vdW-DF2": -2.61, "r²SCAN+rVV10": -2.83, "optB88-vdW": -3.17, "BEEF-vdW": -2.11}], "agreement": {"margin": 0.1, "r²SCAN+rVV10 against rev-vdW-DF2": {"on_each_member's_sign": {"agree": 6, "disagree": 0}, "on_each_pair's_order": {"agree": 14, "disagree": 0, "too_close_to_tell": 1}, "mean_difference": -0.152, "mean_absolute_difference_as_percent_of_the_mean_size": 6.8, "mean_absolute_difference_in_changes_between_members_as_percent_of_their_mean_size": 13.7}, "optB88-vdW against rev-vdW-DF2": {"on_each_member's_sign": {"agree": 6, "disagree": 0}, "on_each_pair's_order": {"agree": 14, "disagree": 0, "too_close_to_tell": 1}, "mean_difference": -0.515, "mean_absolute_difference_as_percent_of_the_mean_size": 23.0, "mean_absolute_difference_in_changes_between_members_as_percent_of_their_mean_size": 7.3}, "BEEF-vdW against rev-vdW-DF2": {"on_each_member's_sign": {"agree": 6, "disagree": 0}, "on_each_pair's_order": {"agree": 14, "disagree": 0, "too_close_to_tell": 1}, "mean_difference": 0.458, "mean_absolute_difference_as_percent_of_the_mean_size": 20.4, "mean_absolute_difference_in_changes_between_members_as_percent_of_their_mean_size": 23.9}}}, {"quantity": "the change of work function, in eV"}]}